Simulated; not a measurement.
{"material": "P-3m1 MgCl₂(0001) on I-42m Cu₂ZnSiTe₄(001)", "family": "junctions of semiconductors and insulators", "design": {"substrate": "Cu2ZnSiTe4", "film": "MgCl2", "fit": 1}, "method": "One abrupt interface between two stoichiometric slabs in vacuum, at 0 K, with the film strained to the substrate. Indices are on the axes of each space group's standard setting. Each crystal was relaxed beforehand in r²SCAN+rVV10 in VASP. The learned potential PET-MAD ranked its faces and endings, and with D3 chose the arrangement, and but for magnetic metals and some other magnets set the film's thinning and inner displacements and each slab's far face, which DFT holds as they are. r²SCAN+rVV10 in our DFT code (PAW, 480 eV, dipole correction) relaxed up to 6 Å on each side of the interface, and the same atoms of each slab alone, for up to three pairs of endings. The values are those of the pair with the highest work of separation less the cost of its two cuts, which is the potential's less what the bare slabs gain in DFT. Band edges are those of the unstrained bulk crystals in HSE06, plus any spin–orbit shift from r²SCAN in VASP, lined up by the atoms' potentials in each slab's middle, and followed to the interface along any field there.", "check_against_measurements": {"summary": "The valence offsets were compared with published measurements on 103 pairs, whatever face was measured, and the conduction offsets on 40, many of them derived from measured gaps. They were 0.91 and 0.93 eV off (root mean square). Half of the valence offsets were within 0.38 eV, but 19 missed by over 1 eV, and the worst by 3.9 eV. Sorted afterwards, those with a face that is said to be made neutral by a partly filled plane, or with a warning of a field, did no better than predicting no change, and those with a gap of over 6 eV were about 1.2 eV off. The work and the dipole are unchecked. About a fifth of the library was added after this comparison: most of its magnets, ordered alloys and semimetals, every crystal of over 24 atoms, and those with Pr, Nd or a noble gas.", "properties": {"valence offset": {"bar": "missed, with a mean error in a change of 0.92 eV, against a bar of 0.35 and 1.76 for predicting no change", "least_change_taken_as_resolved": "0.95 eV"}, "conduction offset": {"bar": "missed, with a mean error in a change of 0.70 eV, against a bar of 0.35 and 1.42 for predicting no change", "least_change_taken_as_resolved": "0.95 eV"}}}, "warnings": ["Nothing tests whether the two crystals would react, or whether this interface could be grown. Other faces, endings or oxygen contents can give very different values."], "caution": "Some of these results are doubtful; see the notes after them.", "substrate": {"formula": "Cu2ZnSiTe4", "space_group": "I-42m", "lattice_lengths_A": [5.952, 5.952, 11.845], "face": "(001)", "cells_in_the_ending": 1, "outer_planes_before_relaxing": "Cu, Te₂ at 1.4 Å, ZnSi at 3.0 Å", "hse06_gap_eV": 0.88, "r2scan_rvv10_gap_without_spin_orbit_coupling_eV": 0.5, "spin_orbit_coupling_included": true, "bare_ionisation_energy_eV": 4.71, "bare_electron_affinity_eV": 3.83}, "film": {"formula": "MgCl2", "space_group": "P-3m1", "lattice_lengths_A": [3.615, 3.615, 5.845], "face": "(0001)", "cells_in_the_ending": 1, "outer_planes_before_relaxing": "Cl, Mg at 1.4 Å, Cl at 2.7 Å", "note": "The lattice lengths are the unstrained crystal's, and the bare levels the strained film's.", "hse06_gap_eV": 7.0, "r2scan_rvv10_gap_without_spin_orbit_coupling_eV": 6.38, "spin_orbit_coupling_included": false, "bare_ionisation_energy_eV": 8.9, "bare_electron_affinity_eV": 1.89}, "fit": "10 cells of MgCl₂(0001) on 3 of Cu₂ZnSiTe₄(001), with [1-100] along [100], in 106.3 Å² and 216 atoms; the film is strained by −1.2% and −4.9% in the plane and +3.3% along its normal", "values": {"valence_offset_eV": -4.42, "conduction_offset_eV": 1.7, "work_of_separation_J_per_m2": 0.2, "shortest_distance_across_A": 3.14, "interface_dipole_eV": -0.24, "alignment": "straddling (type I), with the lower conduction edge in Cu₂ZnSiTe₄ and the higher valence edge in Cu₂ZnSiTe₄"}, "standard_errors": {}, "definitions": {"valence_offset_eV": "The film's valence edge less the substrate's.", "conduction_offset_eV": "The film's conduction edge less the substrate's.", "work_of_separation_J_per_m2": "The energy to part the interface into two relaxed slabs, with the film still strained.", "shortest_distance_across_A": "The shortest distance between an atom of the substrate and one of the film.", "interface_dipole_eV": "How far joining raises the film's levels against the substrate's, from where a common vacuum level puts them."}, "search": ["the learned potential PET-MAD, with D3's dispersion, relaxed 32 placings, and has a work of separation of 0.26 J/m² for this one", "Cu₂ZnSiTe₄ ends, before relaxing and in one cell of its face, in Cu, Te₂ at 1.4 Å, ZnSi at 3.0 Å", "MgCl₂ ends, before relaxing and in one cell of its face, in Cl, Mg at 1.4 Å, Cl at 2.7 Å"], "other_endings": [], "bonding": "shortest distance across 3.14 Å (Cl–Cu, the film's atom first); contacts within 1.17 times their covalent radii and 0.7 Å of both atoms' shortest: none", "structure": {"cell_A": [[5.952, 0.0, 0.0], [0.0, 17.856, 0.0], [0.0, 0.0, 60.48]], "symbols": "Cu Te Te Zn Si Te Te Cu Cu Te Te Zn Si Te Te Cu Cu Te Te Zn Si Te Te Cu Cu Te Te Zn Si Te Te Cu Cu Te Te Zn Si Te Te Cu Cu Te Te Zn Si Te Te Cu Cu Te Te Zn Si Te Te Cu Cu Te Te Zn Si Te Te Cu Cu Te Te Zn Si Te Te Cu Cu Te Te Zn Si Te Te Cu Cu Te Te Zn Si Te Te Cu Cu Te Te Zn Si Te Te Cu Cl Mg Cl Cl Mg Cl Cl Mg Cl Cl Mg Cl Cl Mg Cl Cl Mg Cl Cl Mg Cl Cl Mg Cl Cl Mg Cl Cl Mg Cl Cl Mg Cl Cl Mg Cl Cl Mg Cl Cl Mg Cl Cl Mg Cl Cl Mg Cl Cl Mg Cl Cl Mg Cl Cl Mg Cl Cl Mg Cl Cl Mg Cl Cl Mg Cl Cl Mg Cl Cl Mg Cl Cl Mg Cl Cl Mg Cl Cl Mg Cl Cl Mg Cl Cl Mg Cl Cl Mg Cl Cl Mg Cl Cl Mg Cl Cl Mg Cl Cl Mg Cl Cl Mg Cl Cl Mg Cl Cl Mg Cl Cl Mg Cl Cl Mg Cl Cl Mg Cl", "substrate_atoms": 96, "positions_from_the_learned_potential_A": [[2.96, 5.99, 7.68], [1.22, 4.36, 7.82], [4.75, 1.61, 7.82], [2.97, 2.97, 9.32], [5.95, 5.95, 9.39], [4.49, 4.51, 10.92], [1.46, 1.44, 10.92], [5.95, 2.98, 12.35], [2.98, 5.95, 12.35], [4.42, 1.54, 13.77], [1.54, 4.42, 13.77], [5.95, 5.95, 15.31], [2.98, 2.98, 15.31], [1.54, 1.54, 16.84], [4.42, 4.42, 16.84], [2.98, 5.95, 18.27], [5.95, 2.98, 18.27], [1.44, 4.51, 19.7], [4.51, 1.44, 19.7], [2.98, 2.98, 21.23], [5.95, 5.95, 21.23], [4.51, 4.51, 22.77], [1.44, 1.44, 22.77], [5.95, 2.98, 24.19], [2.98, 5.95, 24.19], [4.42, 1.54, 25.61], [1.53, 4.41, 25.61], [5.94, 0.02, 27.2], [2.98, 2.97, 27.15], [1.69, 1.42, 28.69], [4.27, 4.53, 28.69], [0.01, 2.99, 29.54], [2.96, 11.94, 7.68], [1.22, 10.31, 7.82], [4.75, 7.56, 7.82], [2.97, 8.92, 9.32], [5.95, 11.9, 9.39], [4.49, 10.47, 10.92], [1.46, 7.39, 10.92], [5.95, 8.93, 12.35], [2.98, 11.9, 12.35], [4.42, 7.49, 13.77], [1.54, 10.37, 13.77], [5.95, 11.9, 15.31], [2.98, 8.93, 15.31], [1.54, 7.49, 16.84], [4.42, 10.37, 16.84], [2.98, 11.9, 18.27], [5.95, 8.93, 18.27], [1.44, 10.46, 19.7], [4.51, 7.39, 19.7], [2.98, 8.93, 21.23], [5.95, 11.9, 21.23], [4.51, 10.46, 22.77], [1.44, 7.39, 22.77], [5.95, 8.93, 24.19], [2.98, 11.9, 24.19], [4.45, 7.48, 25.62], [1.52, 10.36, 25.62], [0.03, 5.93, 27.21], [2.98, 8.91, 27.14], [1.78, 7.32, 28.71], [4.19, 10.52, 28.71], [0.01, 8.92, 28.98], [2.96, 0.04, 7.68], [1.22, 16.26, 7.82], [4.75, 13.51, 7.82], [2.97, 14.87, 9.32], [5.95, 17.86, 9.39], [4.49, 16.42, 10.92], [1.46, 13.34, 10.92], [5.95, 14.88, 12.35], [2.98, 17.86, 12.35], [4.42, 13.44, 13.77], [1.54, 16.32, 13.77], [5.95, 17.86, 15.31], [2.98, 14.88, 15.31], [1.54, 13.44, 16.84], [4.42, 16.32, 16.84], [2.98, 17.86, 18.27], [5.95, 14.88, 18.27], [1.44, 16.42, 19.7], [4.51, 13.34, 19.7], [2.98, 14.88, 21.23], [5.95, 17.86, 21.23], [4.51, 16.42, 22.77], [1.44, 13.34, 22.77], [5.95, 14.88, 24.19], [2.98, 17.86, 24.19], [4.44, 13.44, 25.61], [1.51, 16.32, 25.62], [0.01, 11.9, 27.22], [2.98, 14.89, 27.13], [1.77, 13.3, 28.7], [4.19, 16.5, 28.7], [5.95, 14.89, 28.98], [4.95, 4.87, 52.8], [3.97, 3.09, 51.38], [0.02, 3.09, 49.97], [5.01, 4.87, 46.87], [4.03, 3.08, 45.46], [0.07, 3.08, 44.05], [5.01, 4.87, 40.83], [4.03, 3.08, 39.42], [0.07, 3.08, 38.02], [5.04, 4.84, 34.9], [4.04, 3.08, 33.51], [0.1, 3.07, 32.03], [4.95, 8.44, 52.8], [3.97, 6.66, 51.38], [0.02, 6.66, 49.97], [5.01, 8.44, 46.87], [4.03, 6.65, 45.46], [0.07, 6.65, 44.05], [5.01, 8.44, 40.83], [4.03, 6.65, 39.42], [0.07, 6.65, 38.02], [5.05, 8.43, 34.93], [4.06, 6.66, 33.54], [0.1, 6.64, 32.09], [1.97, 6.66, 52.8], [0.99, 4.87, 51.38], [2.99, 4.87, 49.97], [2.04, 6.65, 46.87], [1.06, 4.87, 45.46], [3.05, 4.87, 44.05], [2.04, 6.65, 40.83], [1.06, 4.87, 39.42], [3.05, 4.87, 38.02], [2.06, 6.65, 34.93], [1.09, 4.89, 33.54], [3.06, 4.87, 32.11], [4.95, 12.01, 52.8], [3.97, 10.23, 51.38], [0.02, 10.23, 49.97], [5.01, 12.01, 46.87], [4.03, 10.22, 45.46], [0.07, 10.22, 44.05], [5.01, 12.01, 40.83], [4.03, 10.22, 39.42], [0.07, 10.22, 38.02], [5.05, 12.0, 34.96], [4.06, 10.22, 33.56], [0.12, 10.23, 32.12], [1.97, 10.23, 52.8], [0.99, 8.44, 51.38], [2.99, 8.44, 49.97], [2.04, 10.22, 46.87], [1.06, 8.44, 45.46], [3.05, 8.44, 44.05], [2.04, 10.22, 40.83], [1.06, 8.44, 39.42], [3.05, 8.44, 38.02], [2.07, 10.21, 34.95], [1.09, 8.44, 33.54], [3.09, 8.44, 32.12], [4.95, 15.58, 52.8], [3.97, 13.8, 51.38], [0.02, 13.8, 49.97], [5.01, 15.58, 46.87], [4.03, 13.79, 45.46], [0.07, 13.79, 44.05], [5.01, 15.58, 40.83], [4.03, 13.79, 39.42], [0.07, 13.79, 38.02], [5.04, 15.59, 34.94], [4.06, 13.79, 33.57], [0.09, 13.78, 32.14], [1.97, 13.8, 52.8], [0.99, 12.01, 51.38], [2.99, 12.01, 49.97], [2.04, 13.79, 46.87], [1.06, 12.01, 45.46], [3.05, 12.01, 44.05], [2.04, 13.79, 40.83], [1.06, 12.01, 39.42], [3.05, 12.01, 38.02], [2.06, 13.79, 34.96], [1.09, 12.0, 33.57], [3.08, 12.01, 32.14], [4.95, 1.3, 52.8], [3.97, 17.37, 51.38], [0.02, 17.37, 49.97], [5.01, 1.29, 46.87], [4.03, 17.37, 45.46], [0.07, 17.37, 44.05], [5.01, 1.29, 40.83], [4.03, 17.37, 39.42], [0.07, 17.37, 38.02], [5.05, 1.31, 34.89], [4.07, 17.35, 33.53], [0.11, 17.35, 32.09], [1.97, 17.37, 52.8], [0.99, 15.59, 51.38], [2.99, 15.58, 49.97], [2.04, 17.37, 46.87], [1.06, 15.58, 45.46], [3.05, 15.58, 44.05], [2.04, 17.37, 40.83], [1.06, 15.58, 39.42], [3.05, 15.58, 38.02], [2.07, 17.37, 34.93], [1.09, 15.57, 33.56], [3.07, 15.56, 32.14], [1.97, 3.08, 52.8], [0.99, 1.3, 51.38], [2.99, 1.3, 49.97], [2.04, 3.08, 46.87], [1.06, 1.3, 45.46], [3.05, 1.29, 44.05], [2.04, 3.08, 40.83], [1.06, 1.3, 39.42], [3.05, 1.29, 38.02], [2.04, 3.07, 34.89], [1.1, 1.26, 33.52], [3.1, 1.28, 32.1]], "relaxed_positions_A": [[2.96, 5.99, 7.68], [1.22, 4.36, 7.82], [4.75, 1.61, 7.82], [2.97, 2.97, 9.32], [5.95, 5.95, 9.39], [4.49, 4.51, 10.92], [1.46, 1.44, 10.92], [5.95, 2.98, 12.35], [2.98, 5.95, 12.35], [4.42, 1.54, 13.77], [1.54, 4.42, 13.77], [5.95, 5.95, 15.31], [2.98, 2.98, 15.31], [1.54, 1.54, 16.84], [4.42, 4.42, 16.84], [2.98, 5.95, 18.27], [5.95, 2.98, 18.27], [1.44, 4.51, 19.7], [4.51, 1.44, 19.7], [2.98, 2.98, 21.23], [5.95, 5.95, 21.23], [4.51, 4.51, 22.77], [1.44, 1.44, 22.77], [5.95, 2.98, 24.19], [2.98, 5.95, 24.19], [4.44, 1.53, 25.59], [1.52, 4.42, 25.6], [5.95, 0.0, 27.18], [2.98, 2.97, 27.11], [1.75, 1.38, 28.68], [4.21, 4.57, 28.68], [0.01, 2.98, 29.04], [2.96, 11.94, 7.68], [1.22, 10.31, 7.82], [4.75, 7.56, 7.82], [2.97, 8.92, 9.32], [5.95, 11.9, 9.39], [4.49, 10.47, 10.92], [1.46, 7.39, 10.92], [5.95, 8.93, 12.35], [2.98, 11.9, 12.35], [4.42, 7.49, 13.77], [1.54, 10.37, 13.77], [5.95, 11.9, 15.31], [2.98, 8.93, 15.31], [1.54, 7.49, 16.84], [4.42, 10.37, 16.84], [2.98, 11.9, 18.27], [5.95, 8.93, 18.27], [1.44, 10.46, 19.7], [4.51, 7.39, 19.7], [2.98, 8.93, 21.23], [5.95, 11.9, 21.23], [4.51, 10.46, 22.77], [1.44, 7.39, 22.77], [5.95, 8.93, 24.19], [2.98, 11.9, 24.19], [4.44, 7.49, 25.6], [1.51, 10.37, 25.61], [0.01, 5.95, 27.19], [2.98, 8.92, 27.12], [1.76, 7.33, 28.71], [4.19, 10.52, 28.71], [0.0, 8.93, 29.0], [2.96, 0.04, 7.68], [1.22, 16.26, 7.82], [4.75, 13.51, 7.82], [2.97, 14.87, 9.32], [5.95, 17.86, 9.39], [4.49, 16.42, 10.92], [1.46, 13.34, 10.92], [5.95, 14.88, 12.35], [2.98, 17.86, 12.35], [4.42, 13.44, 13.77], [1.54, 16.32, 13.77], [5.95, 17.86, 15.31], [2.98, 14.88, 15.31], [1.54, 13.44, 16.84], [4.42, 16.32, 16.84], [2.98, 17.86, 18.27], [5.95, 14.88, 18.27], [1.44, 16.42, 19.7], [4.51, 13.34, 19.7], [2.98, 14.88, 21.23], [5.95, 17.86, 21.23], [4.51, 16.42, 22.77], [1.44, 13.34, 22.77], [5.95, 14.88, 24.19], [2.98, 17.86, 24.19], [4.44, 13.44, 25.61], [1.52, 16.32, 25.6], [0.0, 11.9, 27.21], [2.99, 14.89, 27.12], [1.77, 13.29, 28.71], [4.21, 16.49, 28.7], [5.96, 14.88, 29.0], [4.92, 4.87, 52.9], [3.94, 3.08, 51.48], [-0.02, 3.08, 50.07], [4.98, 4.86, 46.97], [4.0, 3.08, 45.56], [0.04, 3.08, 44.15], [4.98, 4.86, 40.93], [4.0, 3.08, 39.52], [0.04, 3.08, 38.12], [5.03, 4.86, 35.01], [4.05, 3.08, 33.6], [0.1, 3.08, 32.18], [4.92, 8.44, 52.9], [3.94, 6.65, 51.48], [-0.02, 6.65, 50.07], [4.98, 8.43, 46.97], [4.0, 6.65, 45.56], [0.04, 6.65, 44.15], [4.98, 8.43, 40.93], [4.0, 6.65, 39.52], [0.04, 6.65, 38.12], [5.05, 8.43, 34.99], [4.05, 6.65, 33.59], [0.09, 6.64, 32.17], [1.94, 6.65, 52.9], [0.96, 4.87, 51.48], [2.96, 4.87, 50.07], [2.0, 6.65, 46.97], [1.02, 4.86, 45.56], [3.02, 4.86, 44.15], [2.0, 6.65, 40.93], [1.02, 4.86, 39.52], [3.02, 4.86, 38.12], [2.06, 6.66, 35.0], [1.08, 4.87, 33.61], [3.06, 4.86, 32.2], [4.92, 12.01, 52.9], [3.94, 10.23, 51.48], [-0.02, 10.22, 50.07], [4.98, 12.01, 46.97], [4.0, 10.22, 45.56], [0.04, 10.22, 44.15], [4.98, 12.01, 40.93], [4.0, 10.22, 39.52], [0.04, 10.22, 38.12], [5.04, 12.0, 35.01], [4.06, 10.22, 33.59], [0.12, 10.23, 32.17], [1.94, 10.22, 52.9], [0.96, 8.44, 51.48], [2.96, 8.44, 50.07], [2.0, 10.22, 46.97], [1.02, 8.43, 45.56], [3.02, 8.43, 44.15], [2.0, 10.22, 40.93], [1.02, 8.43, 39.52], [3.02, 8.43, 38.12], [2.06, 10.21, 35.0], [1.09, 8.43, 33.57], [3.09, 8.44, 32.17], [4.92, 15.58, 52.9], [3.94, 13.8, 51.48], [-0.02, 13.8, 50.07], [4.98, 15.58, 46.97], [4.0, 13.79, 45.56], [0.04, 13.79, 44.15], [4.98, 15.58, 40.93], [4.0, 13.79, 39.52], [0.04, 13.79, 38.12], [5.04, 15.58, 35.0], [4.05, 13.79, 33.61], [0.09, 13.79, 32.19], [1.94, 13.79, 52.9], [0.96, 12.01, 51.48], [2.96, 12.01, 50.07], [2.0, 13.79, 46.97], [1.02, 12.01, 45.56], [3.02, 12.0, 44.15], [2.0, 13.79, 40.93], [1.02, 12.01, 39.52], [3.02, 12.0, 38.12], [2.05, 13.79, 35.01], [1.08, 12.0, 33.6], [3.08, 12.01, 32.19], [4.92, 1.3, 52.9], [3.94, 17.37, 51.48], [-0.02, 17.37, 50.07], [4.98, 1.29, 46.97], [4.0, 17.36, 45.56], [0.04, 17.36, 44.15], [4.98, 1.29, 40.93], [4.0, 17.36, 39.52], [0.04, 17.36, 38.12], [5.04, 1.28, 34.99], [4.06, 17.36, 33.58], [0.11, 17.36, 32.15], [1.94, 17.37, 52.9], [0.96, 15.58, 51.48], [2.96, 15.58, 50.07], [2.0, 17.36, 46.97], [1.02, 15.58, 45.56], [3.02, 15.58, 44.15], [2.0, 17.36, 40.93], [1.02, 15.58, 39.52], [3.02, 15.58, 38.12], [2.06, 17.36, 34.99], [1.08, 15.57, 33.59], [3.07, 15.56, 32.19], [1.94, 3.08, 52.9], [0.96, 1.3, 51.48], [2.96, 1.3, 50.07], [2.0, 3.08, 46.97], [1.02, 1.29, 45.56], [3.02, 1.29, 44.15], [2.0, 3.08, 40.93], [1.02, 1.29, 39.52], [3.02, 1.29, 38.12], [2.06, 3.07, 35.01], [1.09, 1.29, 33.58], [3.09, 1.29, 32.18]], "largest_force_eV_per_A": 0.012}, "notes_on_the_results": {"known_limit": "An outer plane is only partly filled on Cu₂ZnSiTe₄(001) (which keeps Cu of a plane of Cu₂). Such a face's bare levels may be far from a real surface's, and so may the line-up where the crystals hardly bond. The comparison with measurements didn't count these among its partly filled polar planes. Our DFT code often warns that a k-mesh, which is shifted off Γ, lacks the crystal's symmetry. For 107 bulk crystals with that warning, the HSE06 gaps were within 0.1 eV of VASP's. Its effect on the slabs is untested. ", "warnings": ["Alone, the slab of Cu₂ZnSiTe₄ has rearranged, moving an atom of Cu by 1.2 Å, much as in the joined cell. Its bare levels are that slab's, and the work is measured against it."]}, "run_times": ["structure search with the learned potential PET-MAD and D3 (216 atoms): 256 s on 16 vCPUs (AMD EPYC).", "r²SCAN+rVV10 potentials and edges of a bulk crystal in our DFT code, 2 runs (3 to 8 atoms): 4 to 8 s each on 16 vCPUs (AMD EPYC).", "HSE06 band edges of a bulk crystal in our DFT code, 2 runs (3 to 8 atoms): 5 to 17 s each on 16 vCPUs (AMD EPYC).", "r²SCAN+rVV10 relaxation of a slab in our DFT code, 3 runs (96 to 216 atoms): 107 to 1,463 s each on 16 vCPUs (AMD EPYC, Intel Xeon).", "r²SCAN+rVV10 single point of a slab in our DFT code, 3 runs (96 to 216 atoms): 72 to 442 s each on 16 vCPUs (AMD EPYC, Intel Xeon)."]}